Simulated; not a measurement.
{"series": "Diffusion of Bi along grain boundaries of Ir (fcc)", "what_changes": "the boundary", "about": "These values are gathered from the members' own records, and the series may have further members that aren't given here. A pair of members is compared in the methods that have both. The methods disagree on it if two put it in opposite orders, each by more than any stated margin, and it's otherwise too close to tell if one is within that margin. Signs are counted likewise. A percentage is null where the mean size is within the margin. Agreement between methods doesn't show that they're right.", "quantities": [{"quantity": "activation energy in the easiest direction, in eV", "methods_and_checks": ["r²SCAN forms and saddles in the DFT code, from a learned potential's search, with the other methods as single points on those structures, scaled to their own lattices. They're at 0 K, with one defect in a small periodic cell. Each activation energy counts from the lowest state in its own cell, so a boundary that binds the mover can have a higher one than the crystal and still carry more. H, B, C, N and O were made to travel only as interstitials. This sort missed its lab check, of activation energies in metals. Differences between guests in one metal were off by 0.41 eV, or 148% of their measured size. Differences between metals' self-diffusion were off by 0.50 eV, or 54% of their measured size. Most guests' measurements are of the triple product, which includes segregation, and were compared with the route's top over the guest in the perfect crystal. The median of three of our higher-energy boundaries stood for a polycrystal. Each was taken in its easiest direction, though a real polycrystal needs the harder ones too."], "members": [{"member": "Σ11 (113)[1-10] symmetric tilt boundary", "r²SCAN": 2.66, "PBEsol": 2.79, "RPBE": 2.57}, {"member": "Σ5 (210)[001] symmetric tilt boundary", "note": "For Bi in place of Ir, with one Ir vacancy, at the boundary: in this narrow cell it can travel through its periodic image, by a closed row of displaced atoms or by leaving a part of itself behind, which is no lone defect's route. Such forms, and the hops whose proposed paths do so, were set aside. For Bi as an interstitial, or on a site beside an interstitial Ir atom, at the boundary: in this narrow cell it can travel through its periodic image, by a closed row of displaced atoms or by leaving a part of itself behind, which is no lone defect's route. Such forms, and the hops whose proposed paths do so, were set aside. ", "r²SCAN": 3.09, "PBEsol": 3.35, "RPBE": 2.89}, {"member": "Σ5 (310)[001] symmetric tilt boundary", "r²SCAN": 2.87, "PBEsol": 3.23, "RPBE": 2.73}], "agreement": {"margin": 0.05, "all methods": {"on_each_member's_sign": {"agree": 3, "disagree": 0}, "on_each_pair's_order": {"agree": 3, "disagree": 0}}, "PBEsol against r²SCAN": {"on_each_member's_sign": {"agree": 3, "disagree": 0}, "on_each_pair's_order": {"agree": 3, "disagree": 0}, "mean_difference": 0.25, "mean_absolute_difference_as_percent_of_the_mean_size": 8.7, "mean_absolute_difference_in_changes_between_members_as_percent_of_their_mean_size": 53.5}, "RPBE against r²SCAN": {"on_each_member's_sign": {"agree": 3, "disagree": 0}, "on_each_pair's_order": {"agree": 3, "disagree": 0}, "mean_difference": -0.143, "mean_absolute_difference_as_percent_of_the_mean_size": 5.0, "mean_absolute_difference_in_changes_between_members_as_percent_of_their_mean_size": 25.6}}}, {"quantity": "segregation energy of the lowest state, in eV (negative where it's bound)", "methods_and_checks": ["r²SCAN forms and saddles in the DFT code, from a learned potential's search, with the other methods as single points on those structures, scaled to their own lattices. They're at 0 K, with one defect in a small periodic cell. Each activation energy counts from the lowest state in its own cell, so a boundary that binds the mover can have a higher one than the crystal and still carry more. H, B, C, N and O were made to travel only as interstitials. This sort missed its lab check, of activation energies in metals. Differences between guests in one metal were off by 0.41 eV, or 148% of their measured size. Differences between metals' self-diffusion were off by 0.50 eV, or 54% of their measured size. Most guests' measurements are of the triple product, which includes segregation, and were compared with the route's top over the guest in the perfect crystal. The median of three of our higher-energy boundaries stood for a polycrystal. Each was taken in its easiest direction, though a real polycrystal needs the harder ones too."], "members": [{"member": "Σ11 (113)[1-10] symmetric tilt boundary", "r²SCAN": -0.97, "PBEsol": -0.87, "RPBE": -1.0}, {"member": "Σ5 (210)[001] symmetric tilt boundary", "note": "For Bi in place of Ir, with one Ir vacancy, at the boundary: in this narrow cell it can travel through its periodic image, by a closed row of displaced atoms or by leaving a part of itself behind, which is no lone defect's route. Such forms, and the hops whose proposed paths do so, were set aside. For Bi as an interstitial, or on a site beside an interstitial Ir atom, at the boundary: in this narrow cell it can travel through its periodic image, by a closed row of displaced atoms or by leaving a part of itself behind, which is no lone defect's route. Such forms, and the hops whose proposed paths do so, were set aside. ", "r²SCAN": -2.4, "PBEsol": -2.46, "RPBE": -2.42}, {"member": "Σ5 (310)[001] symmetric tilt boundary", "r²SCAN": -2.22, "PBEsol": -2.34, "RPBE": -2.2}], "agreement": {"margin": 0.05, "all methods": {"on_each_member's_sign": {"agree": 3, "disagree": 0}, "on_each_pair's_order": {"agree": 3, "disagree": 0}}, "PBEsol against r²SCAN": {"on_each_member's_sign": {"agree": 3, "disagree": 0}, "on_each_pair's_order": {"agree": 3, "disagree": 0}, "mean_difference": -0.0267, "mean_absolute_difference_as_percent_of_the_mean_size": 5.0, "mean_absolute_difference_in_changes_between_members_as_percent_of_their_mean_size": 15.4}, "RPBE against r²SCAN": {"on_each_member's_sign": {"agree": 3, "disagree": 0}, "on_each_pair's_order": {"agree": 3, "disagree": 0}, "mean_difference": -0.01, "mean_absolute_difference_as_percent_of_the_mean_size": 1.3, "mean_absolute_difference_in_changes_between_members_as_percent_of_their_mean_size": 3.5}}}, {"quantity": "activation energy in the easiest direction less the perfect crystal's, in eV", "methods_and_checks": ["r²SCAN forms and saddles in the DFT code, from a learned potential's search, with the other methods as single points on those structures, scaled to their own lattices. They're at 0 K, with one defect in a small periodic cell. Each activation energy counts from the lowest state in its own cell, so a boundary that binds the mover can have a higher one than the crystal and still carry more. H, B, C, N and O were made to travel only as interstitials. This sort missed its lab check, of activation energies in metals. Differences between guests in one metal were off by 0.41 eV, or 148% of their measured size. Differences between metals' self-diffusion were off by 0.50 eV, or 54% of their measured size. Most guests' measurements are of the triple product, which includes segregation, and were compared with the route's top over the guest in the perfect crystal. The median of three of our higher-energy boundaries stood for a polycrystal. Each was taken in its easiest direction, though a real polycrystal needs the harder ones too."], "members": [{"member": "Σ11 (113)[1-10] symmetric tilt boundary", "r²SCAN": -0.83, "PBEsol": -1.04, "RPBE": -0.69}, {"member": "Σ5 (210)[001] symmetric tilt boundary", "note": "For Bi in place of Ir, with one Ir vacancy, at the boundary: in this narrow cell it can travel through its periodic image, by a closed row of displaced atoms or by leaving a part of itself behind, which is no lone defect's route. Such forms, and the hops whose proposed paths do so, were set aside. For Bi as an interstitial, or on a site beside an interstitial Ir atom, at the boundary: in this narrow cell it can travel through its periodic image, by a closed row of displaced atoms or by leaving a part of itself behind, which is no lone defect's route. Such forms, and the hops whose proposed paths do so, were set aside. ", "r²SCAN": -0.4, "PBEsol": -0.49, "RPBE": -0.36}, {"member": "Σ5 (310)[001] symmetric tilt boundary", "r²SCAN": -0.62, "PBEsol": -0.6, "RPBE": -0.52}], "agreement": {"margin": 0.05, "all methods": {"on_each_member's_sign": {"agree": 3, "disagree": 0}, "on_each_pair's_order": {"agree": 3, "disagree": 0}}, "PBEsol against r²SCAN": {"on_each_member's_sign": {"agree": 3, "disagree": 0}, "on_each_pair's_order": {"agree": 3, "disagree": 0}, "mean_difference": -0.0933, "mean_absolute_difference_as_percent_of_the_mean_size": 17.3, "mean_absolute_difference_in_changes_between_members_as_percent_of_their_mean_size": 53.5}, "RPBE against r²SCAN": {"on_each_member's_sign": {"agree": 3, "disagree": 0}, "on_each_pair's_order": {"agree": 3, "disagree": 0}, "mean_difference": 0.0933, "mean_absolute_difference_as_percent_of_the_mean_size": 15.1, "mean_absolute_difference_in_changes_between_members_as_percent_of_their_mean_size": 23.3}}}, {"quantity": "activation energy of that mover's dilute flux in the easiest direction less the perfect crystal's, in eV (with the segregation energy counted)", "methods_and_checks": ["r²SCAN forms and saddles in the DFT code, from a learned potential's search, with the other methods as single points on those structures, scaled to their own lattices. They're at 0 K, with one defect in a small periodic cell. Each activation energy counts from the lowest state in its own cell, so a boundary that binds the mover can have a higher one than the crystal and still carry more. H, B, C, N and O were made to travel only as interstitials. This sort missed its lab check, of activation energies in metals. Differences between guests in one metal were off by 0.41 eV, or 148% of their measured size. Differences between metals' self-diffusion were off by 0.50 eV, or 54% of their measured size. Most guests' measurements are of the triple product, which includes segregation, and were compared with the route's top over the guest in the perfect crystal. The median of three of our higher-energy boundaries stood for a polycrystal. Each was taken in its easiest direction, though a real polycrystal needs the harder ones too."], "members": [{"member": "Σ11 (113)[1-10] symmetric tilt boundary", "r²SCAN": -1.8, "PBEsol": -1.91, "RPBE": -1.69}, {"member": "Σ5 (210)[001] symmetric tilt boundary", "note": "For Bi in place of Ir, with one Ir vacancy, at the boundary: in this narrow cell it can travel through its periodic image, by a closed row of displaced atoms or by leaving a part of itself behind, which is no lone defect's route. Such forms, and the hops whose proposed paths do so, were set aside. For Bi as an interstitial, or on a site beside an interstitial Ir atom, at the boundary: in this narrow cell it can travel through its periodic image, by a closed row of displaced atoms or by leaving a part of itself behind, which is no lone defect's route. Such forms, and the hops whose proposed paths do so, were set aside. ", "r²SCAN": -2.8, "PBEsol": -2.95, "RPBE": -2.79}, {"member": "Σ5 (310)[001] symmetric tilt boundary", "r²SCAN": -2.84, "PBEsol": -2.94, "RPBE": -2.72}], "agreement": {"margin": 0.05, "all methods": {"on_each_member's_sign": {"agree": 3, "disagree": 0}, "on_each_pair's_order": {"agree": 2, "disagree": 0, "too_close_to_tell": 1}}, "PBEsol against r²SCAN": {"on_each_member's_sign": {"agree": 3, "disagree": 0}, "on_each_pair's_order": {"agree": 2, "disagree": 0, "too_close_to_tell": 1}, "mean_difference": -0.12, "mean_absolute_difference_as_percent_of_the_mean_size": 4.8, "mean_absolute_difference_in_changes_between_members_as_percent_of_their_mean_size": 4.8}, "RPBE against r²SCAN": {"on_each_member's_sign": {"agree": 3, "disagree": 0}, "on_each_pair's_order": {"agree": 2, "disagree": 0, "too_close_to_tell": 1}, "mean_difference": 0.08, "mean_absolute_difference_as_percent_of_the_mean_size": 3.2, "mean_absolute_difference_in_changes_between_members_as_percent_of_their_mean_size": 10.6}}}]}